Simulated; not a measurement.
{"property": "segregation of a dopant, solute or vacancy to a planar fault", "host": "BP", "host_structure": "zinc-blende", "fault": "coherent twin boundary on (1 1 1)", "guest": "N on a site of P, neutral", "series": ["Guests on sites of P at the coherent twin boundary on (1 1 1) in zinc-blende BP"], "definition": "A segregation energy is that of the cell with the guest at a site, less that with it at the reference, 8.8 Å from the fault's middle. A negative one means that the fault binds the guest. The twin is a rotated one, which keeps the crystal's polarity. The record is for this charge alone, which needn't be the stable one.", "method": "r²SCAN in VASP 6.6.1, with plane waves and PAW, in a fixed periodic cell of 336 sites, in which the faults lie 18 Å apart and the guest 11.1 Å from its images. The learned potential PET-MAD, which knows no charge, relaxed 24 starts, with the guest or its neighbours pushed off each site. r²SCAN relaxed every atom, from each ideal site, shaken and without symmetry. It took the PAW files P, B and N, and our own optimiser moved the atoms. Any Bader charges are critic2's, on VASP's grid, and any moments are within the PAW spheres. The plane waves had a cutoff of 500 eV, with Gaussian smearing of 0.01 eV, and energies are taken to zero width. The k-mesh was 2×2×1, shifted off Γ. Each final structure was run with and without spin, unless it had closed shells and a gap of over 0.4 eV, and the lower state kept. HSE06 and PBEsol repeated the main sites as single points on r²SCAN's structures, at 500 and 500 eV. The structures were scaled by 0.998 for PBEsol, which brings the pure host to that functional's own volume. HSE06 began from r²SCAN's spin, at the one k-point (¼, ¼, ¼) and with a coarser grid for the orbitals, and its energies add r²SCAN's change from those to its own mesh and grid. There is no spin–orbit coupling, and no vibration or temperature. Neighbours are listed out to 2.39 Å, or to 1.22 times the nearest one's distance if that is more. The clean fault's and the perfect crystal's values are from smaller cells, with their own meshes and cutoffs.", "known_errors": "No segregation energy has been checked against a measurement. Wider or longer cells moved ten guests' energies by 0.003 eV (3%) on average, and at most by 0.019. A search with about three times the starts, and harder shakes, changed one of 32 cases drawn at random by over 0.01 eV: an interstitial H, by 0.08. None of those guests had a lone pair. Any checks and tests that are quoted were made in another program, our DFT code, on like cells. On 33 cases in semiconductors, the two programs' segregation energies differed on average by 0.005 eV (2%) in r²SCAN and 0.004 (2%) in HSE06, and at most by 0.04 of 1.5 eV.", "segregation_energy_on_the_site_nearest_the_fault's_middle_eV": {"r2SCAN": 0.1, "HSE06": 0.092, "PBEsol": 0.094}, "agreement": "The methods agree on the sign. They span 0.008, or 8% of their mean size.", "lowest_site_near_the_fault": {"height_ang": -4.26, "segregation_energy_eV": {"r2SCAN": 0.002, "HSE06": 0.002, "PBEsol": 0.003}}, "sites": [{"height_ang": 0.99, "segregation_energy_eV": {"r2SCAN": 0.1, "HSE06": 0.092, "PBEsol": 0.094}, "r2SCAN": {"without_the_guest": {"stacking": "hexagonal", "neighbours_ang": "3 B at 1.964, 1 B at 1.986"}, "neighbours_ang": "3 B at 1.705, 1 B at 1.741", "move_off_the_site_ang": 0.01, "bader_charge_e": -2.0, "gap_on_a_mesh_that_misses_the_band_edges_eV": 1.79}}, {"height_ang": -1.65, "segregation_energy_eV": {"r2SCAN": 0.018, "HSE06": 0.015, "PBEsol": 0.016}, "r2SCAN": {"without_the_guest": {"stacking": "cubic", "neighbours_ang": "4 B at 1.963"}, "neighbours_ang": "4 B at 1.706", "move_off_the_site_ang": 0.0, "bader_charge_e": -2.0, "gap_on_a_mesh_that_misses_the_band_edges_eV": 1.77}}, {"height_ang": 3.61, "segregation_energy_eV": {"r2SCAN": 0.024}, "r2SCAN": {"without_the_guest": {"stacking": "cubic", "neighbours_ang": "4 B at 1.961"}, "neighbours_ang": "1 B at 1.702, 3 B at 1.710", "move_off_the_site_ang": 0.0, "bader_charge_e": -2.0, "gap_on_a_mesh_that_misses_the_band_edges_eV": 1.79}}, {"height_ang": -4.26, "segregation_energy_eV": {"r2SCAN": 0.002, "HSE06": 0.002, "PBEsol": 0.003}, "r2SCAN": {"without_the_guest": {"stacking": "cubic", "neighbours_ang": "4 B at 1.962"}, "neighbours_ang": "1 B at 1.704, 3 B at 1.710", "move_off_the_site_ang": 0.0, "gap_on_a_mesh_that_misses_the_band_edges_eV": 1.79}}, {"height_ang": -6.88, "segregation_energy_eV": {"r2SCAN": 0.0}, "r2SCAN": {"without_the_guest": {"stacking": "cubic", "neighbours_ang": "4 B at 1.962"}, "neighbours_ang": "1 B at 1.703, 3 B at 1.710", "move_off_the_site_ang": 0.0, "bader_charge_e": -2.0, "gap_on_a_mesh_that_misses_the_band_edges_eV": 1.79}}, {"height_ang": 8.84, "role": "the reference", "stands_at_eV": 0.0, "r2SCAN": {"without_the_guest": {"stacking": "cubic", "neighbours_ang": "4 B at 1.962"}, "neighbours_ang": "1 B at 1.703, 3 B at 1.710", "move_off_the_site_ang": 0.0, "bader_charge_e": -2.0, "gap_on_a_mesh_that_misses_the_band_edges_eV": 1.79}}], "change_in_the_fault's_energy_for_each_percent_of_those_sites_mJ_per_m2": {"about": "It's an estimate for dilute guests spread at random, with no segregation. One part sums the energies on the 4 atomic planes of P nearest the fault, and is uncertain by about 0.4, from the reference alone. The other is from the fault's own stress, as each per cent changes the lattice by −0.181%, taken as alike along all axes.", "r2SCAN": 0.1, "its_parts": {"from_the_sites": 2.6, "from_the_lattice": -2.5}}, "relaxation_volume_at_the_reference_from_the_cell's_pressure_r2SCAN_ang3": -12.6, "clean_fault_r2SCAN": {"energy_mJ_per_m2": 18.8, "expansion_along_the_normal_ang": 0.023, "volume_for_each_site_ang3": 11.65}, "perfect_crystal_r2SCAN": {"space_group": "F-43m (216)", "unstrained_cell_to_which_the_indices_refer": {"a_ang": 4.532, "b_ang": 4.532, "c_ang": 4.532, "alpha": 90.0, "beta": 90.0, "gamma": 90.0}, "bulk_modulus_at_fixed_shape_and_sites_GPa": 170, "unstrained_gap_on_its_own_denser_mesh_eV": 1.44}, "structures_r2SCAN": {"about": "The atoms are those nearest the guest, in Å from it, with z along the fault's normal.", "cell_ang": [[9.614, -5.551, 0.0], [0.0, 11.101, 0.0], [0.0, 0.0, 36.678]], "at_a_height_of_0.99_ang": ["N 0.000 0.000 0.000", "B 1.392 0.803 0.566", "B 0.000 -1.608 0.566", "B -1.393 0.803 0.567", "B 0.000 0.000 -1.741", "P 1.561 0.901 2.563", "P 0.000 -1.804 2.563", "P -1.562 0.901 2.563", "P 1.557 2.732 -0.019", "P 3.145 -0.019 -0.019", "P -1.588 -2.715 -0.019", "P 1.588 -2.715 -0.019", "P -3.145 -0.019 -0.019", "P -1.557 2.732 -0.019", "P 1.584 0.914 -2.586", "P -1.584 0.914 -2.586", "P 0.000 -1.830 -2.586"], "at_the_reference": ["N 0.000 0.000 0.000", "B 0.000 -0.001 -1.703", "B 1.396 0.806 0.569", "B -0.001 -1.613 0.569", "B -1.397 0.805 0.569", "P 1.582 -0.914 -2.552", "P 0.000 1.826 -2.551", "P 1.561 0.901 2.570", "P -1.583 -0.914 -2.552", "P -0.001 -1.803 2.570", "P -1.563 0.901 2.570", "P 1.561 2.732 -0.008", "P 3.147 -0.015 -0.008", "P 1.585 -2.719 -0.008", "P -3.147 -0.015 -0.008", "P -1.561 2.732 -0.008", "P -1.586 -2.719 -0.008"]}, "run_times": ["r²SCAN relaxation of the perfect crystal, in VASP (2 atoms): 55 s on 16 vCPUs (Intel Xeon).", "r²SCAN relaxation of a fault, with single points of it and of the perfect crystal, in VASP (28 atoms): 239 s on 32 vCPUs (AMD EPYC).", "a search of a guest's sites and forms on the learned potential PET-MAD (336 atoms): 182 s on 16 vCPUs (Intel Xeon).", "r²SCAN runs of the wide cell without a guest, in VASP, 2 runs (336 atoms): 1,320 to 25,003 s each on 32 vCPUs (AMD EPYC, Intel Xeon).", "r²SCAN relaxation and single point of a guest at one site, in VASP, 6 runs (336 atoms): 7,434 to 18,246 s each on 32 vCPUs (AMD EPYC).", "HSE06 single points on r²SCAN's structures, in VASP, 4 runs (336 atoms): 3,661 to 4,637 s each on 32 vCPUs (AMD EPYC).", "PBEsol search for the perfect crystal's volume, in VASP (2 atoms): 14 s on 16 vCPUs (AMD EPYC).", "PBEsol single points on r²SCAN's structures, in VASP, 4 runs (336 atoms): 490 to 669 s each on 32 vCPUs (AMD EPYC, Intel Xeon)."]}